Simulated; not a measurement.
{"film": "amorphous InGaZnO₄ (cooled at 270 K/ps)", "defect": "an oxygen vacancy", "series": "Oxygen vacancies in amorphous InGaZnO₄ (cooled at 270 K/ps), from site to site", "method": "Plane-wave PAW DFT in our DFT code, at the one k-point (¼, ¼, ¼) and at the film's own fixed lattice. r²SCAN found the structures, with the middle of a smooth cutoff at 330 eV in the searches and then at 540 eV. HSE06, DD-PBE0 and HISS are single points at those structures, at 510 eV. DD-PBE0 has 1/ε∞ = 0.279 of exact exchange, by the film's calculated ε∞, and HISS is a double range-separated hybrid. An even number of electrons was relaxed without spin, and then tested for a lower magnetic state in r²SCAN, but in the hybrids only at saddles with a narrow gap. \"HSE06, relaxed\" is no single point, but has each structure converged again in HSE06. At each charge DFT relaxed starting structures about the site, and for a full shell that stayed there a learned potential proposed more. The lowest form at the site was taken, which needn't be the lowest in the cell. Where hops were searched, it then settled, step by step, into any lower minimum that it reaches with its electrons kept, either over less than 0.2 eV or, if that minimum is no hop away, by a way no higher than its lowest hop. Values are for the settled form unless they say otherwise. A vacancy lies at that O site of the perfect film which is left over when all O are matched to those by the least movement, so it can move while trapped electrons stay on some of the same metals. An ionised one often settles at another site, and its main level then includes that move. Annealing, which wasn't done, would let an ionised one find lower sites and the glass close up further about it, and so raise its levels. A hop moves an O or H by over 1.5 Å to another site, or changes what an H is bonded to. It keeps any trapped electrons at every minimum and saddle on its way, and in r²SCAN has a barrier back of at least 0.15 eV. Its barrier is r²SCAN's highest saddle over the start, with no zero-point energy or correction for images. Where it has several, those within 0.1 eV of that one were tested too, and some lower ones, as where its prefactor is large. Its rate adds the waiting time over any of them that lengthens the wait by a quarter or more in some method. An untested one may still be the slowest. A rate is along that one way, and counts no time in any minimum but the start. A hop's end may fall further. A single hop may be undone, so these aren't the activation energies of diffusion. Climbing-image nudged elastic bands (NEBs) ran towards the likeliest neighbouring minima. A saddle was sought at each hump, and any that converged was relaxed down both sides, until saddles, or NEBs with no hump, joined the two ends, or a few rounds had run. The lowest hops found are given, with each sort of end in turn. Rates are from harmonic transition-state theory with quantum modes and no thermal expansion, times Skodje and Truhlar's tunnelling factor for a parabolic barrier. A prefactor is one saddle's rate divided by exp(−barrier/kT), so it includes the zero-point energy, which the barrier leaves out. Every method's rate has r²SCAN's prefactor, in which any other mode within 15 cm⁻¹ of zero counts as 15. The modes are the whole cell's, at the lower cutoff. Structures and charges are r²SCAN's. In, Ga and Zn count as bonded to O within 2.65, 2.35 and 2.5 Å, and to H within 2.45, 2.2 and 2.25. A bond to O is broken or made if it passes that by 0.15 Å on both sides. Coordinates are in Å from the O, the vacant site, the H or the middle of two H.", "film's_making": "The film is modelled by 8 cubic, periodic and stoichiometric cells of 168 atoms, with no surface and no hydrogen of their own. A learned potential cooled each from a melt, at 270 K/ps from 1,900 to 700 K, at no pressure. r²SCAN relaxed the cells to zero pressure, though a cube keeps a shear stress of about 1 GPa, and aged them: it put a vacancy (neutral, and +2) or a proton at each O, or a hydride beside each metal atom, relaxed, undid that and relaxed again, and kept any form that was over 0.04 eV lower with no O–O or metal–metal bond. A wider search can still find lower ones. A sputtered or ALD film isn't made so, and its structure may differ.", "known_errors": "At 34 sites r²SCAN's search was repeated with twice the effort and another seed. Of their 50 lowest barriers, 37 stayed within 0.05 eV. The rest moved by a median of 24%, and three several-fold, mostly as the defect began in another form. At the full cutoff and with opposite finite differences, 12 hops' r²SCAN prefactors moved by 0.08 of a decade (root mean square; 20%), but the harmonic approximation itself wasn't tested. Converged again in cells eight times as large, in r²SCAN at the lower cutoff, 61 barriers moved by 0.10 eV (root mean square; 12% of their mean), and most where the defect rearranges the film widely. Nine more had saddles whose filled level lay over r²SCAN's conduction edge or within 0.3 eV of it, and at least four of those ionised. Even with their electrons kept at the defect, the nine fell by 25% on average (17% in HSE06 at those structures), and two by over 75%. At the same structures, 31 r²SCAN barriers differed in VASP by 0.05 eV (root mean square; 6%). Against the RPA at the same structures, 36 barriers of defects with H were on average 12% lower in r²SCAN, and 7 to 8% in HSE06 and DD-PBE0, while HISS's scattered by 12%. For 24 of bare vacancies, the root mean square difference was 5% in HSE06 and DD-PBE0, 10% in r²SCAN and 14% in HISS. ", "lab_check": "We found no measured barrier or rate that is known to be this defect's, so these values are unchecked. Models of films' anneals and transistors' drift that were built on like calculations have missed their tests against measurements.", "cell": {"atoms": "In24 Ga24 Zn24 O96", "side_Å": 12.91, "film's_density_g/cm³": 5.75}, "site": "cell 5, site 114 (GaZn2), an O that was chosen at random, apart from its cell's others, but its defect then led to a lower form of the cell, in which it needn't be a typical one", "charges": [{"charge": "+2", "start": {"vacant_O_site_in_the_perfect_film": {"its_metals_(and_how_many_O_each_has)": "Ga at 1.82 Å (4 O), Zn at 1.97 Å (4 O), Zn at 1.98 Å (4 O)", "Bader_charge_e": -1.32, "electron's_potential_energy_over_the_mean_at_O_eV": 0.37}}, "search": "20 relaxations at neighbouring places, 102 NEBs and 103 saddles", "hops": [{"hop": "the vacancy moves", "saddles_on_the_way": 4, "film's_change": {"furthest_move": "O by 2.18 Å", "move_over_0.5_Å": "7 O, 1 Ga, 1 In and 1 Zn", "bonds_broken": "4 In–O and 3 Ga–O", "bonds_made": "3 In–O, 3 Ga–O and 3 Zn–O"}, "saddle": {"its_unstable_mode_moves_most": "O", "moving_O's_metals": "Ga at 1.81 Å (4 O), Ga at 1.89 Å (5 O), Ga at 2.01 Å (5 O)", "atoms_within_3.5_Å_of_the_moving_O_xyz": "O 0.00 0.00 0.00; Ga 1.54 -0.96 0.08; Ga -0.56 1.49 1.02; Ga -1.73 -0.35 -0.96; O -1.91 1.42 -0.38; O 1.08 1.19 1.98; O -0.61 -0.17 -2.50; O 0.94 -2.12 -1.34; Ga 0.58 1.16 -2.48; O -2.01 -2.14 -0.36; O 3.08 -0.15 -0.39; O 1.52 -2.42 1.26; O -1.56 1.06 2.62; In -0.16 -3.35 0.00; O -0.09 3.29 0.90", "imaginary_wavenumber_cm⁻¹": 119}, "end": {"metals_about_the_emptied_site": "Ga3"}, "end_over_the_start_eV": {"r²SCAN": -0.57, "HSE06": -0.66, "DD-PBE0": -0.66, "HISS": -0.72, "HSE06, relaxed": -0.72}, "barrier's_range_across_methods": {"eV": 0.11, "percent_of_their_mean": 20}, "zero-point_change_eV": 0.01, "other_saddles_that_slow_it": [{"over_r²SCAN's_highest_eV": {"r²SCAN": -0.04, "HSE06": -0.03, "DD-PBE0": -0.03, "HISS": -0.03}, "imaginary_wavenumber_cm⁻¹": 79, "zero-point_change_eV": 0.01, "prefactor_THz": {"100 °C": 0.89, "250 °C": 0.93, "400 °C": 0.94}}, {"over_r²SCAN's_highest_eV": {"r²SCAN": -0.06, "HSE06": -0.04, "DD-PBE0": -0.03, "HISS": -0.01}, "imaginary_wavenumber_cm⁻¹": 101, "zero-point_change_eV": 0.01, "prefactor_THz": {"100 °C": 1.1, "250 °C": 1.1, "400 °C": 1.1}}], "rates": {"100 °C": {"prefactor_THz": 1.5, "log10_of_the_rate_per_second": {"r²SCAN": 3.4, "HSE06": 4.1, "DD-PBE0": 4.2, "HISS": 4.7, "HSE06, relaxed": 4.0}, "range_in_decades": 1.3}, "250 °C": {"prefactor_THz": 1.6, "log10_of_the_rate_per_second": {"r²SCAN": 5.8, "HSE06": 6.3, "DD-PBE0": 6.3, "HISS": 6.7, "HSE06, relaxed": 6.2}, "range_in_decades": 0.9}, "400 °C": {"prefactor_THz": 1.7, "log10_of_the_rate_per_second": {"r²SCAN": 7.1, "HSE06": 7.5, "DD-PBE0": 7.5, "HISS": 7.8, "HSE06, relaxed": 7.4}, "range_in_decades": 0.7}}, "notes": ["Its rates count the other saddles given too, while the barrier and the prefactor beside them are those of r²SCAN's highest alone. A height over it is from single points at both saddles, as the search left them, with spin tested only at a narrow gap. Relaxed HSE06 takes HSE06's."]}, {"hop": "the vacancy moves", "saddles_on_the_way": 7, "at_the_highest": "a rearrangement on the way", "film's_change": {"furthest_move": "O by 2.46 Å", "move_over_0.5_Å": "9 O, 2 Zn and 2 Ga", "bonds_broken": "1 In–O, 2 Ga–O and 5 Zn–O", "bonds_made": "2 In–O, 5 Ga–O and 5 Zn–O"}, "saddle": {"its_unstable_mode_moves_most": "In", "moving_O's_metals": "Zn at 1.90 Å (4 O), Zn at 1.94 Å (5 O), In at 2.10 Å (5 O)", "atoms_within_3.5_Å_of_the_moving_O_xyz": "O 0.00 0.00 0.00; Zn -0.62 1.71 -0.57; Zn 1.83 -0.42 -0.52; In -0.26 -1.04 1.80; O -0.73 -2.73 0.68; O 1.26 -1.58 -2.21; O 2.10 1.08 -1.91; In -0.62 -2.39 -1.85; O 1.98 -2.38 0.48; O -0.86 1.60 -2.59; O -1.94 -0.02 2.51; O 1.53 -0.72 2.86; Zn -1.65 1.86 2.23; O -2.24 2.52 0.43; O 0.58 3.35 -0.34; O 0.20 2.35 2.55; In 0.78 0.22 -3.37", "imaginary_wavenumber_cm⁻¹": 46}, "end": {"metals_about_the_emptied_site": "InZn3"}, "end_over_the_start_eV": {"r²SCAN": 0.26, "HSE06": 0.35, "DD-PBE0": 0.35, "HISS": 0.38}, "barrier's_range_across_methods": {"eV": 0.04, "percent_of_their_mean": 6}, "zero-point_change_eV": 0.02, "other_saddles_that_slow_it": [{"over_r²SCAN's_highest_eV": {"r²SCAN": -0.08, "HSE06": -0.1, "DD-PBE0": -0.11, "HISS": -0.14}, "imaginary_wavenumber_cm⁻¹": 79, "zero-point_change_eV": 0.01, "prefactor_THz": {"100 °C": 0.89, "250 °C": 0.93, "400 °C": 0.94}}, {"over_r²SCAN's_highest_eV": {"r²SCAN": -0.1, "HSE06": -0.1, "DD-PBE0": -0.11, "HISS": -0.13}, "imaginary_wavenumber_cm⁻¹": 101, "zero-point_change_eV": 0.01, "prefactor_THz": {"100 °C": 1.1, "250 °C": 1.1, "400 °C": 1.1}}], "rates": {"100 °C": {"prefactor_THz": 1.6, "log10_of_the_rate_per_second": {"r²SCAN": 3.0, "HSE06": 3.5, "DD-PBE0": 3.5, "HISS": 3.5, "HSE06, relaxed": 3.5}, "range_in_decades": 0.6}, "250 °C": {"prefactor_THz": 1.7, "log10_of_the_rate_per_second": {"r²SCAN": 5.5, "HSE06": 5.9, "DD-PBE0": 5.9, "HISS": 6.0, "HSE06, relaxed": 5.9}, "range_in_decades": 0.5}, "400 °C": {"prefactor_THz": 1.7, "log10_of_the_rate_per_second": {"r²SCAN": 6.9, "HSE06": 7.2, "DD-PBE0": 7.2, "HISS": 7.3, "HSE06, relaxed": 7.2}, "range_in_decades": 0.4}}, "notes": ["At the end, relaxing in HSE06 led to another structure, with a move of 0.7 Å, so that has no value.", "Its rates count the other saddles given too, while the barrier and the prefactor beside them are those of r²SCAN's highest alone. A height over it is from single points at both saddles, as the search left them, with spin tested only at a narrow gap. Relaxed HSE06 takes HSE06's."]}, {"hop": "the vacancy moves", "saddles_on_the_way": 5, "film's_change": {"furthest_move": "O by 1.87 Å", "move_over_0.5_Å": "6 O, 1 Zn, 3 Ga and 1 In", "bonds_broken": "3 In–O, 2 Ga–O and 2 Zn–O", "bonds_made": "1 In–O, 4 Ga–O and 4 Zn–O"}, "saddle": {"its_unstable_mode_moves_most": "O", "moving_O's_metals": "Ga at 1.81 Å (4 O), Zn at 1.81 Å (3 O)", "atoms_within_3.5_Å_of_the_moving_O_xyz": "O 0.00 0.00 0.00; Ga -0.15 -1.53 -0.96; Zn -0.55 0.44 1.67; O -0.60 -0.71 -2.53; In -0.92 1.33 -2.18; O 0.53 2.07 1.82; Ga 1.95 1.97 0.48; O 2.48 1.12 -1.16; O -0.70 2.84 -0.56; Zn 2.58 -0.85 -1.26; O -1.40 -2.70 -0.27; O 1.40 -2.38 -1.36; Zn -2.95 -1.52 -0.32", "imaginary_wavenumber_cm⁻¹": 87}, "end": {"metals_about_the_emptied_site": "InGaZn2"}, "end_over_the_start_eV": {"r²SCAN": 0.33, "HSE06": 0.37, "DD-PBE0": 0.39, "HISS": 0.46, "HSE06, relaxed": 0.37}, "barrier's_range_across_methods": {"eV": 0.24, "percent_of_their_mean": 24}, "zero-point_change_eV": -0.07, "rates": {"100 °C": {"prefactor_THz": 79.0, "log10_of_the_rate_per_second": {"r²SCAN": 1.8, "HSE06": 0.7, "DD-PBE0": 0.3, "HISS": -1.5, "HSE06, relaxed": 0.8}, "range_in_decades": 3.3}, "250 °C": {"prefactor_THz": 58.0, "log10_of_the_rate_per_second": {"r²SCAN": 5.1, "HSE06": 4.4, "DD-PBE0": 4.1, "HISS": 2.8, "HSE06, relaxed": 4.4}, "range_in_decades": 2.3}, "400 °C": {"prefactor_THz": 51.0, "log10_of_the_rate_per_second": {"r²SCAN": 7.0, "HSE06": 6.4, "DD-PBE0": 6.2, "HISS": 5.2, "HSE06, relaxed": 6.5}, "range_in_decades": 1.8}}}]}, {"charge": "0", "start": {"vacant_O_site_in_the_perfect_film": {"its_metals_(and_how_many_O_each_has)": "Ga at 1.82 Å (4 O), Zn at 1.97 Å (4 O), Zn at 1.98 Å (4 O)", "Bader_charge_e": -1.32, "electron's_potential_energy_over_the_mean_at_O_eV": 0.37}, "trapped_electrons": {"of_the_highest_filled_level": "Ga with 3 O has 18% (and gains 0.72 e), Zn with 3 O has 11% (and gains 0.27 e), Zn with 3 O has 10% (and gains 0.25 e)", "closest_of_those_metals": "Ga–Zn at 2.52 Å, against 2.82 in the perfect film"}}, "search": "13 relaxations at neighbouring places, 19 NEBs and 19 saddles", "ionising": "It can give electrons to the conduction band. In r²SCAN the lowest such way found has its top 0.75 eV over the start. That is only an upper bound, and has no rate, since the band lies well over its true edge at this k-point.", "hops": "None with a converged saddle and its electrons trapped all the way was found within about 3.5 eV, which doesn't show that there is none."}], "note_on_the_runs": "A run of rough relaxations has up to four, with the time of all and the steps of the longest.", "run_times": ["rough r²SCAN relaxations of a search, in our DFT code, 23 runs (167 atoms): 92 to 512 s each on 8 vCPUs (AMD EPYC, Intel Xeon).", "rough r²SCAN bands, with their saddles and descents, in our DFT code, 230 runs (167 atoms): 104 to 2,160 s each on 8 vCPUs (AMD EPYC, Intel Xeon).", "r²SCAN saddle search and single point, in our DFT code, 4 runs (167 atoms): 357 to 926 s each on 8 vCPUs (AMD EPYC, Intel Xeon).", "single points in HSE06, DD-PBE0, HISS, with the search for lower states, in our DFT code, 6 runs (167 atoms): 38 to 77 s each on one H100.", "HSE06 saddle search and single point, in our DFT code, 3 runs (167 atoms): 28 to 42 s each on one H100.", "r²SCAN relaxation and single point, in our DFT code, 3 runs (167 atoms): 291 to 779 s each on 8 vCPUs (Intel Xeon).", "HSE06 relaxation and single point, in our DFT code, 3 runs (167 atoms): 21 to 41 s each on one H100.", "the whole cell's rough r²SCAN force constants, by finite differences, in our DFT code (167 atoms): 205 s on one H200.", "the whole cell's rough r²SCAN force constants, by finite differences, in our DFT code, 5 runs (167 atoms): 170 to 249 s each on one H100.", "single points in r²SCAN, HSE06, DD-PBE0, HISS, with the search for lower states, in our DFT code, 4 runs (167 atoms): 40 to 51 s each on one H100."]}